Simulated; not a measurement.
{"title": "Ordered monolayers of R–SiMe₂(NMe₂) (R = 11-hydroxyundecyl) on hydroxylated α-Al₂O₃(0001), with 15.3 bridging OH per nm²", "method": "Plane-wave PAW DFT in VASP 6.6.1, at 0 K with no vibrations. rev-vdW-DF2 relaxed the structures, and r²SCAN+rVV10, optB88-vdW and BEEF-vdW are single points on those. The three vdW-DFs use VASP's recommended PAW datasets at 500 eV, and r²SCAN+rVV10 harder ones at 600 eV. The single points have real-space projectors, a dipole correction and on a metal a finer mesh of k-points than the relaxations. Smearing is Gaussian, of 0.15 eV on a metal and otherwise 0.03, and energies are extrapolated to none. At each density, rigid molecules with extended chains were packed from random starts, the learned potential PET-MAD-S with D3 relaxed and varied the best of those, and DFT relaxed the lowest few. The free molecule is the lowest of up to four conformers, with its chain extended.", "known_errors": "This kind of calculation missed our marks against measured monolayers, each of which was compared at its measured density, or else at the one with the lowest energy per molecule. For 33 layers the change of work function was off by 0.5 to 0.6 eV (69 to 87%, by the functional), mostly too negative, which is about as poor as guessing one value. Only 8 of those were measured from a clean face, and there rev-vdW-DF2 was off by 0.4 eV (56%). The tilts of 22 were off by 23° (109%), mostly too large. The thicknesses of 13 were off by 18%, and the densities of 18 by 19%, both mostly too small. The energies are unchecked. A second, harder search of 55 random layers found a packing over 0.1 eV lower for 3 of them, by up to 0.3 eV (16%). It moved their changes of work function, which depend strongly on the packing, by about 0.14 eV (12%) on average, and by up to 1.6 eV. Finer k-points moved 16 layers' energies by at most 0.02 eV (0.3% on average). The layer is a perfect crystal with at most three molecules in its cell, on a flat face. So small a cell can space the heads unevenly, which overstates a layer's crowding. A real layer has disordered chains, domains and pinholes, and may rebuild the face, as thiolates do on Cu, Ag and Au by binding adatoms. The search started from the stated form of the head, with acidic protons free to move, so another form may be lower. No barrier to forming the layer, or to its falling apart, was calculated. The energies leave out the entropy that a gas loses on binding, and any solvent, so they don't by themselves say which density forms. ", "face": {"name": "hydroxylated α-Al₂O₃(0001), with 15.3 bridging OH per nm²", "made": "The slab was cut from the bulk crystal, with 4 Al–O₃–Al layers, of which the lowest is held. Each outer Al was replaced by three H. Its back is bare and relaxed. It keeps the lattice constants of r²SCAN+rVV10, and was relaxed again in each layer's own cell."}, "molecule": {"formula": "C₁₅H₃₅NOSi", "smiles": "CN(C)[Si](C)(C)CCCCCCCCCCCO", "R": "11-hydroxyundecyl"}, "equation": "O–H* + R–SiMe₂(NMe₂) → O–SiMe₂R* + HNMe₂", "notation": "* marks what is on the face, and a negative energy is downhill from the clean face and the gas. A tilt is from the face's normal, and the thickness runs from the clean face's highest atom to each molecule's highest, both other than H, and is averaged over the cell's molecules. The change of work function is that of the vacuum level over the face, against that under the slab. It leaves out band bending.", "layers": [{"molecules_per_nm²": 3.41, "area_per_molecule_Å²": 29.3, "molecules_in_the_cell": 2, "k_points": "3×3", "energy_of_the_equation_per_molecule_eV": {"rev-vdW-DF2": -0.24, "r²SCAN+rVV10": -0.35, "optB88-vdW": -0.72, "BEEF-vdW": 0.56}, "energy_per_area_in_rev-vdW-DF2_eV_per_nm²": -0.8, "change_of_work_function_eV": {"rev-vdW-DF2": 0.09, "r²SCAN+rVV10": 0.15, "optB88-vdW": 0.1, "BEEF-vdW": 0.13}, "tilt_of_each_tail_degrees": [48, 54], "thickness_Å": 11.3, "gauche_bonds_within_the_cell's_tails": 1, "each_molecule's_bonds_to_the_face_Å": ["Si–O 1.68", "Si–O 1.68"], "packings_relaxed_with_the_potential": 80, "DFT's_other_packings_above_it_eV_per_molecule": [0.0, 0.05]}, {"molecules_per_nm²": 2.56, "area_per_molecule_Å²": 39.1, "molecules_in_the_cell": 2, "k_points": "2×2", "energy_of_the_equation_per_molecule_eV": {"rev-vdW-DF2": -1.12, "r²SCAN+rVV10": -1.16, "optB88-vdW": -1.61, "BEEF-vdW": -0.7}, "energy_per_area_in_rev-vdW-DF2_eV_per_nm²": -2.9, "change_of_work_function_eV": {"rev-vdW-DF2": -0.39, "r²SCAN+rVV10": -0.34, "optB88-vdW": -0.38, "BEEF-vdW": -0.35}, "tilt_of_each_tail_degrees": [62, 54], "thickness_Å": 9.8, "gauche_bonds_within_the_cell's_tails": 1, "each_molecule's_bonds_to_the_face_Å": ["Si–O 1.67", "Si–O 1.68"], "packings_relaxed_with_the_potential": 80, "DFT's_other_packings_above_it_eV_per_molecule": [0.16, 0.17]}, {"molecules_per_nm²": 2.04, "area_per_molecule_Å²": 48.9, "molecules_in_the_cell": 2, "k_points": "2×2", "energy_of_the_equation_per_molecule_eV": {"rev-vdW-DF2": -1.14, "r²SCAN+rVV10": -1.18, "optB88-vdW": -1.62, "BEEF-vdW": -0.78}, "energy_per_area_in_rev-vdW-DF2_eV_per_nm²": -2.3, "change_of_work_function_eV": {"rev-vdW-DF2": 0.16, "r²SCAN+rVV10": 0.21, "optB88-vdW": 0.17, "BEEF-vdW": 0.19}, "tilt_of_each_tail_degrees": [66, 67], "thickness_Å": 8.2, "gauche_bonds_within_the_cell's_tails": 2, "each_molecule's_bonds_to_the_face_Å": ["Si–O 1.68", "Si–O 1.67"], "packings_relaxed_with_the_potential": 80, "DFT's_other_packings_above_it_eV_per_molecule": [0.07, 0.19]}], "between_the_densities": {"molecules_per_nm²_with_the_lowest_energy_per_molecule": {"rev-vdW-DF2": 2.04, "r²SCAN+rVV10": 2.04, "optB88-vdW": 2.04, "BEEF-vdW": 2.04}, "one_density_is_within_0.05_eV_of_the_lowest_in_every_method": true, "energy_of_each_added_molecule_eV": {"from 2.04 to 2.56 per nm²": {"rev-vdW-DF2": -1.0, "r²SCAN+rVV10": -1.1, "optB88-vdW": -1.5, "BEEF-vdW": -0.4}, "from 2.56 to 3.41 per nm²": {"rev-vdW-DF2": 2.4, "r²SCAN+rVV10": 2.1, "optB88-vdW": 1.9, "BEEF-vdW": 4.3}}, "note": "An added molecule's energy is a small difference between two layers, which magnifies their errors several times."}, "structure_of_one_layer": {"molecules_per_nm²": 2.56, "cell_Å": [[-8.983, 3.112, 0.0], [-2.695, -7.779, 0.0], [0.0, 0.0, 48.0]], "atoms_Å": ["Al -8.08 -1.56 1.00 held", "O -5.17 -2.52 1.14 held", "O -4.21 -0.10 1.14 held", "O -6.79 -0.49 1.14 held", "Al -7.19 1.04 2.00 held", "Al -5.39 -1.04 2.30", "O -7.46 2.49 3.30", "O -8.31 0.07 3.30", "O -5.78 0.55 3.30", "Al -8.09 -1.55 4.19", "Al -7.18 1.04 4.64", "O -8.71 1.69 5.49", "O -6.98 -0.60 5.48", "O -5.87 2.03 5.50", "Al -5.39 -1.04 6.41", "Al -7.18 -6.22 6.80", "O -5.70 0.45 7.59", "H -5.46 0.19 8.49", "O -6.53 -2.02 7.58", "H -6.34 -1.86 8.51", "O -4.00 -1.56 7.66", "H -3.22 -0.96 7.68", "Al -3.59 -3.11 1.00 held", "O -9.66 -0.97 1.14 held", "O -8.71 1.45 1.14 held", "O -2.29 -2.04 1.14 held", "Al -2.69 -0.52 2.00 held", "Al -0.90 -2.59 2.30", "O -2.98 0.94 3.30", "O -3.81 -1.49 3.29", "O -1.29 -0.99 3.30", "Al -3.60 -3.11 4.16", "Al -2.69 -0.51 4.63", "O -4.20 0.12 5.52", "O -2.47 -2.15 5.48", "O -1.41 0.49 5.53", "Al -9.88 0.52 6.41", "Al -2.72 -7.75 6.77", "O -1.17 -1.10 7.64", "H -0.81 -1.42 8.49", "O -2.06 -3.57 7.58", "H -1.94 -3.34 8.51", "O -8.50 0.02 7.66", "H -7.72 0.63 7.65", "Al -4.49 1.56 1.00 held", "O -4.27 -7.19 1.14 held", "O -3.32 -4.77 1.14 held", "O -5.89 -5.15 1.14 held", "Al -6.29 -3.63 2.00 held", "Al -4.49 -5.70 2.30", "O -6.58 -2.18 3.30", "O -7.40 -4.60 3.31", "O -4.89 -4.12 3.29", "Al -4.49 1.55 4.19", "Al -6.30 -3.63 4.65", "O -7.83 -3.00 5.54", "O -6.06 -5.28 5.53", "O -4.98 -2.62 5.47", "Al -4.49 -5.69 6.47", "Al -3.61 -3.08 6.73", "O -4.76 -4.18 7.60", "H -4.56 -4.37 8.53", "O -5.70 -6.62 7.88", "O -3.10 -6.20 7.66", "H -2.37 -5.53 7.64", "Al 0.00 0.00 1.00 held", "O -8.76 -5.63 1.14 held", "O -7.81 -3.21 1.14 held", "O -10.38 -3.60 1.14 held", "Al -1.80 -5.19 2.00 held", "Al -8.98 -4.15 2.30", "O -2.08 -3.73 3.29", "O -2.91 -6.16 3.30", "O -9.38 -2.56 3.30", "Al -8.98 3.11 4.18", "Al -1.80 -5.19 4.64", "O -3.32 -4.55 5.49", "O -10.55 -3.69 5.52", "O -9.48 -1.09 5.52", "Al -8.97 -4.17 6.47", "Al -8.12 -1.55 6.81", "O -9.16 -2.63 7.89", "O -10.16 -5.12 7.61", "H -9.96 -4.96 8.55", "O -7.60 -4.68 7.66", "H -6.85 -4.03 7.66", "Si -9.16 -2.56 9.56", "C -10.68 -1.70 10.27", "C -7.72 -1.58 10.32", "C -9.18 -4.25 10.44", "C -8.85 -4.10 11.94", "C -8.79 -5.40 12.74", "C -10.10 -6.18 12.80", "C -10.01 -7.45 13.66", "C -11.37 -8.08 13.97", "C -11.28 -9.34 14.83", "C -12.66 -9.94 15.13", "C -12.61 -11.22 15.96", "C -13.98 -11.89 16.09", "C -13.92 -13.21 16.84", "O -15.25 -13.76 16.87", "H -11.61 -1.99 9.76", "H -10.78 -2.00 11.33", "H -10.60 -0.60 10.28", "H -6.75 -2.11 10.34", "H -7.98 -1.38 11.37", "H -7.61 -0.61 9.81", "H -10.19 -4.70 10.36", "H -8.46 -4.93 9.96", "H -9.59 -3.43 12.41", "H -7.87 -3.60 12.04", "H -7.99 -6.05 12.35", "H -8.49 -5.15 13.78", "H -10.43 -6.47 11.78", "H -10.89 -5.52 13.20", "H -9.51 -7.20 14.62", "H -9.35 -8.18 13.17", "H -11.89 -8.32 13.02", "H -12.01 -7.33 14.48", "H -10.75 -9.11 15.77", "H -10.65 -10.10 14.31", "H -13.17 -10.15 14.17", "H -13.29 -9.18 15.64", "H -12.20 -10.99 16.97", "H -11.90 -11.93 15.50", "H -14.69 -11.21 16.61", "H -14.40 -12.07 15.09", "H -13.23 -13.90 16.33", "H -13.54 -13.05 17.87", "H -15.20 -14.66 17.26", "Si -5.64 -6.61 9.56", "C -7.16 -7.49 10.27", "C -5.64 -4.89 10.35", "C -4.15 -7.47 10.38", "C -4.44 -8.89 10.93", "C -4.99 -8.91 12.37", "C -5.85 -10.14 12.62", "C -6.44 -10.29 14.02", "C -7.24 -11.59 14.13", "C -7.76 -11.95 15.52", "C -8.49 -13.30 15.51", "C -9.10 -13.71 16.84", "C -9.84 -15.04 16.74", "C -10.55 -15.43 18.03", "O -11.38 -16.58 17.76", "H -7.25 -8.52 9.86", "H -7.03 -7.60 11.35", "H -8.11 -6.95 10.14", "H -4.65 -4.39 10.38", "H -5.91 -5.05 11.41", "H -6.38 -4.20 9.91", "H -3.31 -7.45 9.67", "H -3.84 -6.82 11.22", "H -3.51 -9.50 10.90", "H -5.16 -9.41 10.27", "H -4.15 -8.87 13.08", "H -5.58 -7.99 12.57", "H -5.25 -11.04 12.41", "H -6.67 -10.16 11.88", "H -7.09 -9.42 14.26", "H -5.63 -10.27 14.78", "H -6.61 -12.42 13.76", "H -8.10 -11.53 13.43", "H -8.44 -11.15 15.89", "H -6.92 -11.99 16.23", "H -7.79 -14.08 15.16", "H -9.29 -13.26 14.75", "H -9.79 -12.92 17.19", "H -8.30 -13.79 17.61", "H -10.60 -14.97 15.94", "H -9.15 -15.85 16.45", "H -9.81 -15.66 18.81", "H -11.17 -14.59 18.38", "H -11.68 -16.95 18.61"]}, "run_times": ["rev-vdW-DF2 relaxation of a molecule in VASP, with the learned potential PET-MAD-S choosing the steps, 4 runs (53 atoms): 530 to 924 s each on 32 vCPUs (AMD EPYC, Intel Xeon).", "single points of a molecule in VASP, in rev-vdW-DF2, optB88-vdW, BEEF-vdW (53 atoms): 511 s on 32 vCPUs (Intel Xeon).", "single points of a molecule in VASP, in r²SCAN+rVV10 (53 atoms): 487 s on 32 vCPUs (Intel Xeon).", "rev-vdW-DF2 relaxation of a molecule in VASP, with the learned potential PET-MAD-S choosing the steps (10 atoms): 458 s on 8 vCPUs (AMD EPYC).", "single points of a molecule in VASP, in rev-vdW-DF2, optB88-vdW, BEEF-vdW (10 atoms): 708 s on 8 vCPUs (AMD EPYC).", "single points of a molecule in VASP, in r²SCAN+rVV10 (10 atoms): 599 s on 8 vCPUs (AMD EPYC).", "search over packings with the learned potential PET-MAD-S and D3, 3 runs (152 to 196 atoms): 1,057 to 2,147 s each on 32 vCPUs (AMD EPYC, Intel Xeon).", "rev-vdW-DF2 relaxation in VASP, with the learned potential PET-MAD-S choosing the steps, 16 runs (66 to 196 atoms): 635 to 4,040 s each on 32 vCPUs (AMD EPYC, Intel Xeon).", "single points in VASP, in rev-vdW-DF2, optB88-vdW, BEEF-vdW, 6 runs (66 to 196 atoms): 1,014 to 1,564 s each on 32 vCPUs (AMD EPYC, Intel Xeon).", "single points in VASP, in r²SCAN+rVV10, 6 runs (66 to 196 atoms): 911 to 2,876 s each on 32 vCPUs (AMD EPYC, Intel Xeon).", "single points in VASP, in rev-vdW-DF2, with spin, 3 runs (152 to 196 atoms): 858 to 1,372 s each on 32 vCPUs (AMD EPYC, Intel Xeon)."]}